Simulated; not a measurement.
{"formula": "Ba6Al5N", "space_group": "R-3c", "property": "plasma frequency and Fermi velocity", "method": {"name": "r²SCAN", "program": "The DFT code and BoltzTraP2 26.3.1", "known_error": "In our tests on 28 metals, its plasma frequencies missed the measured ones by 13% in the median and were mostly too high, most of all in the magnets Fe and FeSn, at 1.7 and 2.6 times the measured."}, "notes": ["BoltzTraP2 interpolated the bands from 598 irreducible k-points. The sums over the Fermi surface are at 300 K, without spin–orbit coupling. The plasma frequency is Drude's, unscreened. All electrons are taken to have one mean free path λ, which isn't calculated. Correlations that make electrons heavier are left out."], "values": {"plasma_frequency_eV": 0.91, "rms_fermi_velocity_1e5_m_per_s": 1.52, "resistivity_times_mean_free_path_1e-16_ohm_m2": 98.3, "lowest_plasma_frequency_eV": 0.76, "highest_plasma_frequency_eV": 1.16, "resistivity_times_mean_free_path_along_best_axis_1e-16_ohm_m2": 64.4, "resistivity_times_mean_free_path_along_worst_axis_1e-16_ohm_m2": 133}, "structure": {"cell": {"a": 8.058, "c": 42.909}, "sites": [["Ba", "36f", 0.0121, 0.4469, 0.202], ["Al", "12c", 0, 0, 0.1985], ["Al", "18e", 0.8043, 0, 0.25], ["N", "6b", 0, 0, 0]], "relaxed_in": "r²SCAN", "starting_structure": "a guess, made by putting other elements into another crystal's structure, and relaxing or resizing it with learned potentials"}, "ground_state": {"method": "r²SCAN", "program": "dft", "energy_above_hull_meV_per_atom": 44, "magnetic_order": "none"}, "notes_on_the_results": {"notes": ["The plasma frequency is 0.76 eV in the ab plane and 1.16 along c, with a root mean square of 0.91. On their own k-mesh, these sums have 0.46 states per eV and atom at the Fermi level.", "The resistivity times λ is 133 × 10⁻¹⁶ Ω m² in the ab plane and 64.4 along c, with a harmonic mean of 98.3."]}, "run_times": {"this_property": ["r²SCAN single point with band energies, 9 runs (24 atoms, 64 k-points): from 7 s (bands at 16 k-points) to 2.1 min (bands at 598 k-points) on 16 vCPUs (AMD EPYC), summing to 9.2 min.", "BoltzTraP2, band interpolation and Boltzmann transport, 5 runs (24 atoms, 6 bands): from 2 s (16 irreducible k-points) to 4 s (598 irreducible k-points) on 4 vCPUs (AMD EPYC), summing to 13 s.", "Together these used 2.5 vCPU-hours."]}}